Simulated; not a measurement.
{"film": "amorphous In–Ga–Zn oxide (In:Ga:Zn = 1:2:1)", "defect": "one H in an oxygen vacancy", "series": "Single H atoms in oxygen vacancies in amorphous In–Ga–Zn oxide (In:Ga:Zn = 1:2:1), from site to site", "method": "Plane-wave PAW DFT in our DFT code, at the one k-point (¼, ¼, ¼) and at the film's own fixed lattice. r²SCAN found the structures, with the middle of a smooth cutoff at 330 eV in the searches and then at 540 eV. HSE06, DD-PBE0 and HISS are single points at those structures, at 510 eV. DD-PBE0 has 1/ε∞ = 0.287 of exact exchange, by the film's calculated ε∞, and HISS is a double range-separated hybrid. An even number of electrons was relaxed without spin, and then tested for a lower magnetic state in r²SCAN, but in the hybrids only at saddles with a narrow gap. \"HSE06, relaxed\" is no single point, but has each structure converged again in HSE06. At each charge DFT relaxed starting structures about the site, and for a full shell that stayed there a learned potential proposed more. The lowest form at the site was taken, which needn't be the lowest in the cell. Where hops were searched, it then settled, step by step, into any lower minimum that it reaches with its electrons kept, either over less than 0.2 eV or, if that minimum is no hop away, by a way no higher than its lowest hop. Values are for the settled form unless they say otherwise. Only forms with the H on metal were searched, and a hydroxyl beside trapped electrons may lie lower. Further electrons count as the defect's if a metal within 4.2 Å of the H has a good share of them, so their trap may be a new bond beside it. Some starts at −1 moved metals or an O by 1 to 3 Å to make room for one, and how fast such a form arises is unknown. The learned potential followed up only the first round of those starts, and only where that gave a new or lower form. A hop moves an O or H by over 1.5 Å to another site, or changes what an H is bonded to. It keeps any trapped electrons at every minimum and saddle on its way, and in r²SCAN has a barrier back of at least 0.15 eV. Its barrier is r²SCAN's highest saddle over the start, with no zero-point energy or correction for images. Where it has several, those within 0.1 eV of that one were tested too, and some lower ones, as where its prefactor is large. Its rate adds the waiting time over any of them that lengthens the wait by a quarter or more in some method. An untested one may still be the slowest. A rate is along that one way, and counts no time in any minimum but the start. A hop's end may fall further. A single hop may be undone, so these aren't the activation energies of diffusion. Climbing-image nudged elastic bands (NEBs) ran towards the likeliest neighbouring minima. A saddle was sought at each hump, and any that converged was relaxed down both sides, until saddles, or NEBs with no hump, joined the two ends, or a few rounds had run. The lowest hops found are given, with each sort of end in turn. Rates are from harmonic transition-state theory with quantum modes and no thermal expansion, times Skodje and Truhlar's tunnelling factor for a parabolic barrier. A prefactor is one saddle's rate divided by exp(−barrier/kT), so it includes the zero-point energy, which the barrier leaves out. Every method's rate has r²SCAN's prefactor, in which any other mode within 15 cm⁻¹ of zero counts as 15. The modes are the whole cell's, at the lower cutoff. Structures and charges are r²SCAN's. In, Ga and Zn count as bonded to O within 2.65, 2.35 and 2.5 Å, and to H within 2.45, 2.2 and 2.25. A bond to O is broken or made if it passes that by 0.15 Å on both sides. Coordinates are in Å from the O, the vacant site, the H or the middle of two H.", "film's_making": "The film is modelled by 8 cubic, periodic and stoichiometric cells of 171 atoms, with no surface and no hydrogen of their own. A learned potential cooled each from a melt, at 10 K/ps from 1,900 to 700 K, at no pressure. r²SCAN relaxed the cells to zero pressure, though a cube keeps a shear stress of about 1 GPa, and aged them: it put a vacancy (neutral, and +2) or a proton at each O, or a hydride beside each metal atom, relaxed, undid that and relaxed again, and kept any form that was over 0.04 eV lower with no O–O or metal–metal bond. A wider search can still find lower ones. A sputtered or ALD film isn't made so, and its structure may differ.", "known_errors": "At 34 sites r²SCAN's search was repeated with twice the effort and another seed. Of their 50 lowest barriers, 37 stayed within 0.05 eV. The rest moved by a median of 24%, and three several-fold, mostly as the defect began in another form. At the full cutoff and with opposite finite differences, 12 hops' r²SCAN prefactors moved by 0.08 of a decade (root mean square; 20%), but the harmonic approximation itself wasn't tested. Converged again in cells eight times as large, in r²SCAN at the lower cutoff, 61 barriers moved by 0.10 eV (root mean square; 12% of their mean), and most where the defect rearranges the film widely. Nine more had saddles whose filled level lay over r²SCAN's conduction edge or within 0.3 eV of it, and at least four of those ionised. Even with their electrons kept at the defect, the nine fell by 25% on average (17% in HSE06 at those structures), and two by over 75%. At the same structures, 31 r²SCAN barriers differed in VASP by 0.05 eV (root mean square; 6%). Against the RPA at the same structures, 36 barriers of defects with H were on average 12% lower in r²SCAN, and 7 to 8% in HSE06 and DD-PBE0, while HISS's scattered by 12%. For 24 of bare vacancies, the root mean square difference was 5% in HSE06 and DD-PBE0, 10% in r²SCAN and 14% in HISS.", "lab_check": "We found no measured barrier or rate that is known to be this defect's, so these values are unchecked. Models of films' anneals and transistors' drift that were built on like calculations have missed their tests against measurements.", "cell": {"atoms": "In18 Ga36 Zn18 O99", "side_Å": 13.02, "film's_density_g/cm³": 5.66}, "site": "cell 6, site 138 (InGa2), an O that was chosen at random, apart from its cell's others", "charges": [{"charge": "+1", "start": {"vacant_O_site_in_the_perfect_film": {"its_metals_(and_how_many_O_each_has)": "Ga at 1.82 Å (4 O), Ga at 1.90 Å (4 O), In at 2.20 Å (5 O)", "Bader_charge_e": -1.3, "electron's_potential_energy_over_the_mean_at_O_eV": -0.01}, "hydrogen_is": "H on metal", "hydrogen": [{"nearest_O_Å": 2.571, "its_metals": "Ga at 1.54 Å (3 O)", "Bader_charge_e": -0.39}]}, "search": "51 relaxations at neighbouring places, 31 NEBs and 44 saddles", "ionising": "It can give electrons to the conduction band, as it becomes a hydroxyl. In r²SCAN the lowest such way found has its top 1.95 eV over the start. That is only an upper bound, and has no rate, since the band lies well over its true edge at this k-point.", "hops": [{"hop": "from H on metal to a hydroxyl", "saddles_on_the_way": 2, "H_moves_Å": [2.68], "film's_change": {"furthest_move": "Ga by 1.33 Å", "move_over_0.5_Å": "1 Ga, 2 O and 1 Zn", "bonds_broken": "1 Ga–O and 2 Zn–O"}, "saddle": {"its_unstable_mode_moves_most": "H", "hydrogen": [{"nearest_O_Å": 1.51, "its_metals": "Ga at 1.72 Å (3 O), Ga at 2.11 Å (3 O)", "Bader_charge_e": -0.11}], "atoms_within_3.5_Å_of_the_moving_H_xyz": "H 0.00 0.00 0.00; O 0.33 -0.08 -1.47; Ga -1.36 -0.69 0.81; Ga 0.96 0.58 1.79; O 1.96 1.47 0.50; In 0.91 2.01 -1.22; O -2.02 -1.57 -0.73; O -1.03 -2.18 1.82; In -0.58 -2.03 -2.17; O 1.64 -1.00 2.40; O 2.82 -1.37 -0.21; O -3.05 0.07 1.26; O 0.52 -3.36 -0.64", "imaginary_wavenumber_cm⁻¹": 1123}, "end": {"hydrogen_is": "a hydroxyl", "hydrogen": [{"nearest_O_Å": 1.001, "next_O_Å": 1.66, "between_those_O_Å": 2.63, "nearest_O's_metals": "In at 2.23 Å (5 O), In at 2.27 Å (6 O), In at 2.33 Å (6 O)", "Bader_charge_e": 0.61}], "trapped_electrons": {"of_the_highest_filled_level": "Ga with 3 O has 20% (and gains 0.69 e), Ga with 3 O has 15% (and gains 0.52 e)", "closest_of_those_metals": "Ga–Ga at 2.48 Å, against 3.18 in the perfect film"}}, "end_over_the_start_eV": {"r²SCAN": -0.29, "HSE06": -0.36, "DD-PBE0": -0.35, "HISS": -0.33, "HSE06, relaxed": -0.36}, "barrier_eV": {"r²SCAN": 1.29, "HSE06": 1.38, "DD-PBE0": 1.43, "HISS": 1.56, "HSE06, relaxed": 1.38}, "barrier's_range_across_methods": {"eV": 0.26, "percent_of_their_mean": 19}, "zero-point_change_eV": -0.09, "rates": {"100 °C": {"prefactor_THz": 530.0, "log10_of_the_rate_per_second": {"r²SCAN": -2.7, "HSE06": -3.9, "DD-PBE0": -4.6, "HISS": -6.3, "HSE06, relaxed": -3.9}, "range_in_decades": 3.5, "H's_rate_over_D's": 3.1}, "250 °C": {"prefactor_THz": 200.0, "log10_of_the_rate_per_second": {"r²SCAN": 1.9, "HSE06": 1.0, "DD-PBE0": 0.5, "HISS": -0.7, "HSE06, relaxed": 1.0}, "range_in_decades": 2.5, "H's_rate_over_D's": 2.1}, "400 °C": {"prefactor_THz": 140.0, "log10_of_the_rate_per_second": {"r²SCAN": 4.5, "HSE06": 3.8, "DD-PBE0": 3.4, "HISS": 2.5, "HSE06, relaxed": 3.8}, "range_in_decades": 2.0, "H's_rate_over_D's": 1.8}}}, {"hop": "from H on metal to a hydroxyl", "saddles_on_the_way": 2, "H_moves_Å": [1.81], "film's_change": {"furthest_move": "In by 1.32 Å", "move_over_0.5_Å": "3 In, 2 Zn, 2 O and 1 Ga", "bonds_broken": "3 In–O, 1 Ga–O and 3 Zn–O", "bonds_made": "3 In–O, 2 Ga–O and 2 Zn–O"}, "saddle": {"its_unstable_mode_moves_most": "H", "hydrogen": [{"nearest_O_Å": 1.377, "next_O_Å": 2.44, "between_those_O_Å": 3.0, "nearest_O's_metals": "Ga at 1.88 Å (4 O), Ga at 1.92 Å (5 O)", "its_metals": "Ga at 1.88 Å (3 O), In at 2.25 Å (4 O)", "Bader_charge_e": 0.08}], "atoms_within_3.5_Å_of_the_moving_H_xyz": "H 0.00 0.00 0.00; O 1.25 0.59 -0.03; Ga -1.52 -1.10 0.05; In -0.65 1.05 -1.87; O -0.08 -0.88 -2.28; Ga 1.71 0.22 1.75; O 1.38 -1.59 1.97; Ga 2.89 -0.07 -0.75; O -1.29 -2.66 1.03; O 2.46 -1.99 -0.78; O -0.57 3.02 -1.32; O -1.79 -0.31 2.86; O -3.33 -0.33 0.63; O 1.02 1.31 2.98; O -2.35 -2.10 -1.41", "imaginary_wavenumber_cm⁻¹": 1336}, "end": {"hydrogen_is": "a hydroxyl", "hydrogen": [{"nearest_O_Å": 0.982, "next_O_Å": 2.02, "between_those_O_Å": 2.86, "nearest_O's_metals": "Ga at 1.93 Å (4 O), Ga at 1.94 Å (5 O)", "Bader_charge_e": 0.6}], "trapped_electrons": {"of_the_highest_filled_level": "Ga with 3 O has 24% (and gains 0.73 e), In with 4 O has 12% (and gains 0.36 e)", "closest_of_those_metals": "Ga–In at 2.76 Å, against 3.33 in the perfect film"}}, "end_over_the_start_eV": {"r²SCAN": 0.57, "HSE06": 0.65, "DD-PBE0": 0.76, "HISS": 1.07, "HSE06, relaxed": 0.64}, "barrier_eV": {"r²SCAN": 1.35, "HSE06": 1.53, "DD-PBE0": 1.65, "HISS": 1.98, "HSE06, relaxed": 1.53}, "barrier's_range_across_methods": {"eV": 0.63, "percent_of_their_mean": 39}, "zero-point_change_eV": -0.18, "rates": {"100 °C": {"prefactor_THz": 18000.0, "log10_of_the_rate_per_second": {"r²SCAN": -2.0, "HSE06": -4.5, "DD-PBE0": -6.1, "HISS": -10.5, "HSE06, relaxed": -4.4}, "range_in_decades": 8.5, "H's_rate_over_D's": 5.0}, "250 °C": {"prefactor_THz": 2900.0, "log10_of_the_rate_per_second": {"r²SCAN": 2.4, "HSE06": 0.7, "DD-PBE0": -0.4, "HISS": -3.6, "HSE06, relaxed": 0.8}, "range_in_decades": 6.0, "H's_rate_over_D's": 2.5}, "400 °C": {"prefactor_THz": 1400.0, "log10_of_the_rate_per_second": {"r²SCAN": 5.0, "HSE06": 3.7, "DD-PBE0": 2.8, "HISS": 0.3, "HSE06, relaxed": 3.7}, "range_in_decades": 4.7, "H's_rate_over_D's": 2.0}}, "notes": ["Its prefactor is unusually large, as the modes are much softer at the saddle. The harmonic rate may be too high, or another of its saddles may limit it."]}, {"hop": "H moves among the metals", "saddles_on_the_way": 1, "H_moves_Å": [2.56], "film's_change": {"furthest_move": "O by 3.17 Å", "move_over_0.5_Å": "3 O, 1 Zn, 2 Ga and 2 In", "bonds_broken": "4 In–O, 3 Ga–O and 3 Zn–O", "bonds_made": "2 In–O, 5 Ga–O and 2 Zn–O"}, "saddle": {"its_unstable_mode_moves_most": "O", "hydrogen": [{"nearest_O_Å": 2.539, "its_metals": "Ga at 1.58 Å (3 O), Ga at 1.85 Å (3 O)", "Bader_charge_e": -0.43}], "moving_O's_metals": "Zn at 1.79 Å (4 O), In at 2.02 Å (5 O)", "atoms_within_3.5_Å_of_the_moving_O_xyz": "O 0.00 0.00 0.00; Zn -1.56 0.65 -0.60; In 0.94 -0.85 -1.57; H -0.10 -2.51 0.38; O 2.26 -1.60 -0.08; O 0.62 2.04 1.92; Ga 1.39 -2.13 1.40; Zn 1.87 0.69 2.34; O -2.45 -0.91 -1.78; O 1.21 -1.03 2.80; O 0.23 0.36 -3.20; O -3.12 -0.13 0.91; O 0.50 3.15 -1.13; Ga 0.58 2.09 -2.67", "imaginary_wavenumber_cm⁻¹": 11}, "end": {"hydrogen_is": "H on metal", "hydrogen": [{"nearest_O_Å": 2.588, "its_metals": "In at 1.96 Å (5 O), In at 1.98 Å (4 O)", "Bader_charge_e": -0.47}]}, "end_over_the_start_eV": {"r²SCAN": -0.53, "HSE06": -0.55, "DD-PBE0": -0.53, "HISS": -0.52, "HSE06, relaxed": -0.55}, "barrier_eV": {"r²SCAN": 1.48, "HSE06": 1.52, "DD-PBE0": 1.54, "HISS": 1.56, "HSE06, relaxed": 1.53}, "barrier's_range_across_methods": {"eV": 0.08, "percent_of_their_mean": 5}, "zero-point_change_eV": -0.01, "rates": {"100 °C": {"prefactor_THz": 25.0, "log10_of_the_rate_per_second": {"r²SCAN": -6.6, "HSE06": -7.1, "DD-PBE0": -7.4, "HISS": -7.7, "HSE06, relaxed": -7.2}, "range_in_decades": 1.0, "H's_rate_over_D's": 1.0}, "250 °C": {"prefactor_THz": 27.0, "log10_of_the_rate_per_second": {"r²SCAN": -0.9, "HSE06": -1.2, "DD-PBE0": -1.4, "HISS": -1.6, "HSE06, relaxed": -1.3}, "range_in_decades": 0.7, "H's_rate_over_D's": 1.0}, "400 °C": {"prefactor_THz": 28.0, "log10_of_the_rate_per_second": {"r²SCAN": 2.3, "HSE06": 2.1, "DD-PBE0": 1.9, "HISS": 1.8, "HSE06, relaxed": 2.0}, "range_in_decades": 0.6, "H's_rate_over_D's": 1.0}}}]}], "note_on_the_runs": "A run of rough relaxations has up to four, with the time of all and the steps of the longest.", "run_times": ["rough r²SCAN relaxations of a search, in our DFT code, 18 runs (171 atoms): 239 to 655 s each on 8 vCPUs (AMD EPYC, Intel Xeon).", "rough r²SCAN bands, with their saddles and descents, in our DFT code, 31 runs (171 atoms): 217 to 2,485 s each on 8 vCPUs (AMD EPYC, Intel Xeon).", "r²SCAN saddle search and single point, in our DFT code, 4 runs (171 atoms): 272 to 594 s each on 8 vCPUs (AMD EPYC).", "single points in HSE06, DD-PBE0, HISS, with the search for lower states, in our DFT code, 6 runs (171 atoms): 38 to 66 s each on one H200.", "HSE06 saddle search and single point, in our DFT code, 3 runs (171 atoms): 35 to 37 s each on one H200.", "r²SCAN relaxation and single point, in our DFT code, 3 runs (171 atoms): 279 to 409 s each on 8 vCPUs (AMD EPYC, Intel Xeon).", "HSE06 relaxation and single point, in our DFT code, 3 runs (171 atoms): 30 to 33 s each on one H200.", "the whole cell's rough r²SCAN force constants, by finite differences, in our DFT code, 4 runs (171 atoms): 179 to 239 s each on one H200."]}